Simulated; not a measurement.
{"what": "One Ar atom of 75 eV hits Si(100)-(2×1), with one F on each dimer atom, along the normal, as an ion from a plasma would", "aimed_at": "a point 0.1 Å from the highest atom, which is F", "series": "Other records change one of the energy, the projectile, the angle, the aim and the surface.", "method": "Born–Oppenheimer dynamics on r²SCAN forces from plane-wave PAW DFT in VASP, at a cutoff of 400 eV, with the PAW files Si_GW, H_GW, F_GW_new and Ar_GW, the Γ point, Gaussian smearing of 0.08 eV and no dipole correction. Our script moved the atoms by velocity Verlet, with a varying time step. The slab was relaxed in r²SCAN, to forces of 0.02 eV/Å, and starts at rest, with no thermal or zero-point motion. The Ar arrives as a neutral atom with 75 eV far from the surface, and stands for an ion that has been neutralised on its way in. The atoms at the slab's back are on weak springs, with friction and a mass of at least 16 daltons, so that they take up the shock as a deep solid would. Atoms over 6.1 Å to the side of the first contact have a weaker friction, which takes up what would have spread sideways, unless the projectile has touched them or they're off their sites. Spin-polarised states are tried as atoms come loose. They're also tried every 70 steps while a bond is broken. From 563 fs on, up to 32 more trials come every four steps while a recoil of B, C, N, O, S, Se, Mo or W that has been torn from its bonds has no moment, or has come back with a high spin (when a lower one is tried), and up to 20 of them every ten steps while a bond is broken and there's no spin. A torn recoil counts as loose. If a trial's state is lower, and the atom or group that gains the moment is loose, that gets the difference back as motion, having been pulled back by too high a state. Otherwise the difference is lost. Whatever comes clear of the slab is taken out of the cell, and its energy is corrected for the rest of its way by calculating it and the slab apart. The run ends 60 fs after the last atom had 1 eV or was on its way out, or at a limit of time or steps. It goes on for up to 510 fs after the hardest collision while a halogen, or a projectile heavier than He, is driven in and most of the energy is potential, since it may then rebound. If a bond has changed, an atom other than H is over 2 Å from its place, or the slab has gained or lost an atom, it's then relaxed with its back held, which is a sudden quench.", "surface": "The slab was cut from the bulk crystal, with 7 atomic layers and an H-capped back. The lowest 2 layers and their H are held. For this impact it was repeated sideways, to 2 times the area and thickened by 2.7 Å of its crystal. The cell is Si₁₄₄F₁₆H₃₂, over 236 Å², and 13.2 Å thick. Here only 64 atoms count as its back, and the rest are free.", "known_errors": "This is one trajectory, and no yield or mean. The first collision changes smoothly with the aim and the energy, but what leaves and what damage stays can change wholly with a shift of a few tenths of an Å, as a real surface's vibrations would bring. The surface is undamaged, where one under a plasma is soon disordered. The electrons stay in their ground state, so an ion's neutralisation energy and any heating of the electrons are left out. Along the part of its path that lies no more than 1 Å outside the slab, Lindhard and Scharff's formula puts the projectile's loss to them at 0.7 eV (under 1% of its energy), which is only a rough guide for so slow an atom. The usual cells' sizes and frictions were tested with the learned potential NEP89 and a ZBL repulsion, on 780 impacts of Ar at 25 to 75 eV on 13 surfaces, against cells of about 800 to 1,500 atoms, which for the amorphous ones were wider but no deeper. The projectile's fate was the same in 97%, and the energy that it kept differed by a mean 0.4% of the impact's. Where either cell lost an atom off its top, both lost as many in about 70%. The counts of broken bonds differed by 28% of their mean. This sort of impact hasn't been checked against measurements.", "depths": "Depths count down from the host's top, which is the highest atom of its own elements in the slab at rest, outside any loose molecule, and are negative above that. Bonds are judged by distance.", "first_atoms_near_the_line_of_flight_in_r²SCAN": [{"atom": "F", "depth_Å": -1.52, "off_the_line_by_Å": 0.11, "bonded_to": "1 Si", "its_shortest_bond_Å": 1.61, "Bader_charge_e": -0.84}, {"atom": "Si", "depth_Å": 0.0, "off_the_line_by_Å": 0.6, "bonded_to": "3 Si and 1 F", "its_shortest_bond_Å": 1.61, "Bader_charge_e": 0.89}, {"atom": "Si", "depth_Å": 1.19, "off_the_line_by_Å": 1.83, "bonded_to": "4 Si", "its_shortest_bond_Å": 2.35}, {"atom": "Si", "depth_Å": 4.0, "off_the_line_by_Å": 1.8, "bonded_to": "4 Si", "its_shortest_bond_Å": 2.34}], "outcome_in_r²SCAN": "The Ar is reflected, and keeps 0.60 eV (0.8% of its energy). Nothing else leaves within 614 fs. Once relaxed, atoms of the slab that have moved by over 1 Å: 9 Si and 5 F (the deepest began 8.0 Å beneath the host's top), of which 3 took a like atom's place. The furthest move is 14.27 Å. Bonds between its remaining atoms that are broken: 20 Si–Si and 1 Si–F. New ones: 18 Si–Si and 2 Si–F (1.65 to 2.72 Å).", "the_trajectory_in_r²SCAN": {"fs": 614, "steps": 279, "the_projectile's_greatest_depth_Å": -0.33, "its_closest_approaches_Å": {"F": 1.13, "Si": 2.31}, "falls_to_a_lower_electronic_state": ["0.21 eV at 58 fs"], "what_came_clear": [{"what": "Ar", "through": "the top", "clear_after_fs": 419, "kinetic_energy_far_away_eV": 0.6, "degrees_from_the_normal": 53, "turned_by_degrees": 127, "cost_of_the_rest_of_its_way_when_taken_out_eV": 0.02}], "greatest_kinetic_energy_of_one_of_the_slab's_atoms_eV": {"Si": {"in_the_trajectory": 27.56, "from_a_head-on_collision_of_two_free_atoms": 72.72}, "F": {"in_the_trajectory": 39.34, "from_a_head-on_collision_of_two_free_atoms": 65.53}}, "where_the_energy_is_at_the_end_eV": {"the_motion_of_all_that_left": 0.6, "the_motion_of_all_that_stayed": 10.74, "potential_energy": 27.53, "taken_up_by_friction": 35.9, "lost_in_changes_of_electronic_state": 0.21, "lost_by_the_total's_error": 0.03}, "some_steps": {"columns": ["fs", "the projectile's depth, Å", "its kinetic energy, eV", "its nearest atom, Å", "the slab's kinetic energy, eV", "the potential energy, eV"], "rows": [[0.7, -4.74, 75.01, "F 3.22", 0.0, -0.01], [4.1, -4.09, 74.85, "F 2.57", 0.0, 0.14], [7.5, -3.44, 72.78, "F 1.93", 0.03, 2.16], [11.1, -2.79, 58.15, "F 1.35", 1.61, 15.23], [14.5, -2.3, 27.63, "F 1.13", 16.18, 31.29], [16.4, -2.11, 14.68, "F 1.22", 28.74, 31.52], [29.7, -1.57, 2.95, "F 3.13", 65.42, 6.62], [46.6, -1.1, 2.43, "Si 2.73", 49.28, 23.41], [103.6, -0.33, 0.47, "Si 2.75", 29.54, 43.09], [214.6, -1.03, 0.43, "F 2.81", 16.4, 43.15], [337.6, -2.34, 0.63, "F 3.03", 13.71, 37.49], [409.6, -3.1, 0.61, "F 3.47", 14.02, 32.59], [451.6, null, null, null, 12.49, 32.19], [577.6, null, null, null, 11.27, 28.1]]}}, "the_hardest_collision": {"about": "The step with the greatest force on the projectile, before anything had left. Its potential energy counts from the slab at rest and the projectile far away, and is a single point in each method on r²SCAN's structures. ", "fs": 14.5, "depth_Å": -2.3, "nearest_atom": "F", "distance_Å": 1.13, "r²SCAN_force_eV_per_Å": 80.3, "the_projectile's_kinetic_energy_eV": 27.63, "potential_energy_eV": {"r²SCAN": 31.29, "r²SCAN+rVV10": 31.13, "PBEsol": 30.21, "RPBE": 31.63}, "the_methods'_spread": "1.42 eV, which is 2% of the impact's energy"}, "afterwards": {"about": "The slab was relaxed in r²SCAN to forces of 0.06 eV/Å, which can leave a few tenths of an eV of strain. The lasting energy is that of this slab, and of each atom or group that was taken out, relaxed and at rest, over the untouched slab's and the free projectile's. The other methods' are single points on r²SCAN's structures. One k-point couples the damage to its periodic images, so each method's value includes +1.16 eV, by which a shifted 2×2 mesh changes r²SCAN's on the same structures.", "lasting_energy_eV (negative is downhill)": {"r²SCAN": 17.5, "r²SCAN+rVV10": 17.34, "PBEsol": 15.43, "RPBE": 16.15}, "methods_on_its_sign": "they agree", "starting_places_with_no_like_atom_within_1_Å": "6 Si and 5 F", "net_moment_before_and_after_μB": [0.0, 2.0], "the_furthest_moves_of_over_1_Å": ["F from -0.11 -0.02 1.52 to 9.97 -3.35 -8.03", "Si from -0.48 0.36 0.00 to -3.99 3.92 -3.98", "Si from -1.33 -4.23 -3.85 to -4.48 -7.53 -7.00", "Si from -1.39 -1.45 -1.19 to -1.22 -4.12 -3.77", "Si from -4.05 3.93 -3.85 to -3.98 6.49 -1.43", "Si from -4.11 6.70 -1.19 to -3.69 6.36 0.85", "Si from 1.38 -1.51 -3.85 to 0.75 -0.72 -2.10", "F from -2.83 -2.74 1.52 to -1.88 -1.79 0.64", "Si from -3.20 -2.36 0.00 to -2.23 -2.20 -0.88", "Si from 5.47 2.55 -8.01 to 4.66 3.28 -8.65"]}, "starting_structure": {"about": "36 atoms at and beneath the first contact, relaxed in r²SCAN. All places are in Cartesian Å, with x and y from the aim, and z from the host's top. The line of flight crosses x = y = 0 at z = 1.50.", "cell": [[10.872, 10.872, 0.0], [-10.872, 10.872, 0.0], [0.0, 0.0, 27.2]], "r²SCAN_gap_on_these_k-points_eV": 1.16, "atoms": ["F -0.11 -0.02 1.52", "F 2.61 2.69 1.52", "F -2.83 -2.74 1.52", "F -2.58 2.45 1.51", "F 2.86 -2.99 1.51", "F 0.14 5.16 1.51", "F -5.30 -0.27 1.51", "F 5.57 -0.27 1.51", "F 0.14 -5.71 1.51", "Si -0.48 0.36 0.00", "Si -2.19 2.07 0.00", "Si 2.23 3.07 0.00", "Si -3.20 -2.36 0.00", "Si 3.24 -3.37 0.00", "Si 0.52 4.78 0.00", "Si -4.91 -0.65 0.00", "Si 5.96 -0.65 0.00", "Si 1.32 1.27 -1.19", "Si -1.39 -1.45 -1.19", "Si -4.11 -4.17 -1.19", "Si -1.28 3.87 -1.20", "Si -4.00 1.15 -1.20", "Si 4.15 -1.57 -1.20", "Si 1.44 -4.28 -1.20", "Si 4.04 3.98 -1.20", "Si 2.74 -0.15 -2.46", "Si 0.02 -2.87 -2.46", "Si 0.02 2.57 -2.67", "Si -2.69 -0.15 -2.67", "Si 1.38 -1.51 -3.85", "Si 4.10 1.21 -3.85", "Si -1.33 -4.23 -3.85", "Si -1.33 1.21 -4.00", "Si 1.38 3.92 -4.00", "Si -4.05 -1.51 -4.00", "Si 0.05 -0.18 -5.28"]}, "run_times": ["r²SCAN relaxation in VASP (192 atoms): 1,748 s on 32 vCPUs (AMD EPYC).", "single points of a free atom or molecule in VASP, in several spin states (r²SCAN) (1 atoms): 32 s on 16 vCPUs (AMD EPYC).", "a leg of a r²SCAN trajectory in VASP, 13 runs (193 atoms): 1,403 to 9,623 s each on 32 vCPUs (AMD EPYC, Intel Xeon).", "single points in VASP (r²SCAN, r²SCAN+rVV10, PBEsol, RPBE), 3 runs (192 to 193 atoms): 603 to 1,221 s each on 32 vCPUs (AMD EPYC, Intel Xeon).", "single points of a free atom or molecule in VASP, in several spin states (r²SCAN, r²SCAN+rVV10, PBEsol, RPBE) (1 atoms): 54 s on 16 vCPUs (AMD EPYC).", "r²SCAN relaxation in VASP, after an impact (192 atoms): 14,559 s on 32 vCPUs (Intel Xeon).", "single point in VASP (r²SCAN), 2 runs (192 atoms): 1,005 to 1,395 s each on 32 vCPUs (AMD EPYC, Intel Xeon).", "r²SCAN single point in VASP, with Bader's charges by critic2 (192 atoms): 302 s on 32 vCPUs (Intel Xeon)."]}